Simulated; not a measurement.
{"formula": "RaMgF4", "space_group": "Cmc2_1", "property": "Bader charges", "method": {"name": "r²SCAN, with Bader's analysis of the density", "program": "our DFT code", "known_error": "In our tests on over 100 crystals, our DFT code's and VASP's mean charges of an element differed by 0.01 e in the median, and by about 0.3 e at most, in perchlorates, where our DFT code's match a calculation with all the electrons."}, "notes": ["A Bader charge is not an oxidation state: in a salt it's usually smaller, and in an alloy it also counts how the atoms share the space.", "Our own script averages the atoms' charges, and gives any maximum of the density on a bond between two like atoms of a non-metal or metalloid to those atoms.", "The values leave out spin–orbit coupling.", "The remaining notes are on the crystal's structure and ground state.", "Nearly all the compounds of Ra from which the hull is built are copies of like elements' compounds, so a missing competing phase is likelier than usual.", "The gap of a halide in r²SCAN is typically 25 to 35% too narrow, by our tests.", "With spin–orbit coupling a gap in r²SCAN is usually too narrow, so it needn't be nearer the real one than the gap without."], "structure": {"cell": {"a": 4.217, "b": 14.399, "c": 5.883}, "sites": [["Ra", "4a", 0, 0.1408, 0], ["Mg", "4a", 0, 0.4101, 0.0084], ["F", "4a", 0, 0.0805, 0.5092], ["F", "4a", 0, 0.3112, 0.2315], ["F", "4a", 0, 0.3182, 0.7698], ["F", "4a", 0, 0.4938, 0.2733]], "relaxed_in": "r²SCAN", "starting_structure": "a guess, made by putting other elements into another crystal's structure, with its cell estimated from like compounds, by learned potentials and a fit to DFT's volumes"}, "values": {"mean_charges_e": {"Ra": 1.77, "Mg": 1.79, "F": -0.89}, "mean_basin_volumes_Å3": {"Ra": 26.4, "Mg": 4.5, "F": 14.6}}, "ground_state": {"method": "r²SCAN", "program": "our DFT code", "energy_above_hull_meV_per_atom": 7, "magnetic_order": "none"}, "run_times": {"this_property": ["Our DFT code, r²SCAN single point with Bader charges (12 atoms, 216 k-points): 64 s on 4 vCPUs (Intel Xeon)."]}}